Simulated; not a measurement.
{"formula": "Y2CmN3", "space_group": "P-3m1", "property": "orbital make-up of the electronic states", "method": {"name": "r²SCAN, with Löwdin's projections of the states", "program": "our DFT code", "known_error": "In our tests on 61 crystals, our DFT code and VASP agreed within 0.05 eV on a centre and 1 point on a share nine times in ten, but another choice of orbitals often changes a share by 10 to 60% of itself, and typically moves a centre by 0.1 eV, or by 0.3 for an early metal's d and 0.7 for a metal's p."}, "notes": ["Our DFT code projects the states on free atoms' orbitals, made orthogonal by Löwdin's method, and our own script averages over energy, so counts and shares are approximate.", "A shell's centre is the mean energy of the middle 80% of its filled states, over all its element's atoms, and its marks are the means around their 10% and 90% points. Its count includes its share of the bonds, so a formally empty shell has one too.", "What a shell has below the lowest energy that is counted, as in the 2s bands of N, O and F, is left out, so its count can be short.", "Energies are from the Fermi level, and states are counted down to −12 eV. A shell may have gaps between its marks, so its centre is a mean and needn't be a level. Weight in a distant band can pull a mark far out, and the centre too.", "In reality the 5f states of Cm are much changed by spin–orbit coupling and by correlation, which are left out, so their figures are only a rough guide.", "Densities of states are of both spins, and are converged to about 5%, except beside narrow peaks and in dips. Those at the Fermi level are averaged over about 0.1 eV, so beside a steep edge they take in its tail.", "The rest of the states lies in shells that aren't named, such as most elements' outer s, or in no orbital, as between the atoms. Most metals' empty p shells aren't projected on, so their neighbours' counts and shares take in part of that weight.", "The d shells of Y and Cm are wide enough to take in part of the neighbours' states, so their weight in the filled states and at the Fermi level can be too high.", "The remaining notes are on the crystal's structure and ground state.", "Nearly all the compounds of Cm from which the hull is built are copies of like elements' compounds, so a missing competing phase is likelier than usual.", "r²SCAN can choose the wrong magnetic order in a metal."], "caution": "The crystal's structure or ground state is in some doubt; see the notes after the results.", "structure": {"cell": {"a": 3.493, "c": 8.578}, "sites": [["Y", "2d", "1/3", "2/3", 0.3363], ["Cm", "1a", 0, 0, 0], ["N", "1b", 0, 0, 0.5], ["N", "2d", "1/3", "2/3", 0.828]], "relaxed_in": "r²SCAN", "starting_structure": "a guess, made by putting other elements into another crystal's structure, with its cell estimated from like compounds, by learned potentials and a fit to DFT's volumes"}, "values": {"filled_shells": {"Y 4d": {"electrons_per_atom": 1.4, "centre_eV": -2.55, "lower_mark_eV": -3.9, "upper_mark_eV": -1.4}, "Cm 6d": {"electrons_per_atom": 1.5, "centre_eV": -2.62, "lower_mark_eV": -4.1, "upper_mark_eV": -1.4}, "Cm 5f": {"electrons_per_atom": 7.1, "centre_eV": -2.29, "lower_mark_eV": -3.1, "upper_mark_eV": -1.4}, "N 2p": {"electrons_per_atom": 4.1, "centre_eV": -2.44, "lower_mark_eV": -3.7, "upper_mark_eV": -1.4}}, "states_at_the_fermi_level_per_eV_per_atom": 0.036, "mean_states_per_eV_per_atom_in_ranges_from_the_fermi_level": {"−1.5 to 0 eV": 0.3, "−0.3 to 0 eV": 0.05, "0 to 0.3 eV": 0.031, "0 to 1.5 eV": 0.1}, "shares_at_the_fermi_level_percent": {"N 2p": 54, "Cm 5f": 17, "Y 4d": 16, "Cm 6d": 10, "the rest": 2}, "states_at_the_fermi_level_per_eV_per_atom_of_its_element": {"Y 4d": 0.018, "Cm 6d": 0.021, "Cm 5f": 0.038, "N 2p": 0.039}}, "ground_state": {"method": "r²SCAN", "program": "our DFT code", "energy_above_hull_meV_per_atom": 11, "magnetic_order": "ferromagnetic", "kind_of_order_is_decided_in_this_method": false}, "notes_on_the_results": {"notes": ["Within 1.5 eV of the Fermi level the density of states, per eV and atom and averaged over about 0.1 eV, is highest (0.81) at the lower end of that range. Within 1.5 eV of the Fermi level it is lowest (0.026) at +0.10 eV.", "The remaining notes are on the crystal's structure and ground state.", "The magnetic order is undecided, since the lowest states are too close to rank with confidence.", "The ground state's bands, in r²SCAN, touch or overlap only slightly, and that functional can close a real gap."]}, "run_times": {"this_property": ["Our DFT code, r²SCAN single point with density of states (6 atoms, 576 k-points, 3,872-point k-mesh for the density of states, spin-polarised): 27 s on 16 vCPUs (Intel Xeon)."]}}